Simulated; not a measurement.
{"material": "amorphous Ge₃₈S₆₂", "family": "chalcogenide glasses", "design": {"Ge": 38, "As": 0, "Sb": 0, "Si": 0, "Ga": 0, "chalcogens": {"S": 100}}, "nominal_atomic_percent": {"Ge": 38, "S": 62.0}, "method": "One small cell of this glass, which a learned potential quenched from the melt. r²SCAN-D3 in the DFT code relaxed the atoms without spin, in a cell whose volume the potential had set, and HSE06 was run on the result. A gap lies between a cell's highest filled and lowest empty levels at Γ. The gap without tail states leaves about four orbitals per hundred atoms out of each band. The formation energy is from the elements' crystals, with no correction. The quench is many orders of magnitude faster than any real melt's, and the glass has no hydrogen or pores, so a deposited film may be denser or lighter. This composition may crystallise or unmix when it is really melted. In tests r²SCAN-D3 lowered the potential's resting cells by 20 to 75 meV/atom, so the potential's structures are approximate.", "check_against_measurements": "None of these values has been checked against measurements.", "atoms_in_the_cell": {"Ge": 30, "S": 49}, "shows_crystalline_order": false, "formation_energy_ev_per_atom": -0.283, "r2scan_gap_ev": 1.618, "r2scan_gap_without_tail_states_ev": 2.397, "hse06_gap_ev": 2.116, "hse06_gap_without_tail_states_ev": 3.004, "relaxation": {"converged": true, "steps": 24, "energy_change_ev": -3.235, "largest_force_left_ev_per_angstrom": 0.061}, "structure_from_the_learned_potential": {"cubic_cell_side_angstrom": 12.861, "positions_angstrom": {"Ge": [[8.447, 10.929, 5.136], [2.378, 0.973, 12.56], [10.347, 3.943, 11.592], [2.456, 12.191, 9.434], [6.59, 0.291, 2.929], [7.54, 0.796, 5.965], [2.559, 2.252, 4.373], [1.026, 4.68, 11.336], [10.14, 9.501, 10.048], [9.27, 6.71, 11.816], [0.447, 1.139, 7.176], [5.845, 1.543, 12.6], [6.527, 8.199, 3.932], [11.169, 12.121, 1.282], [7.854, 5.269, 4.828], [4.03, 9.332, 1.43], [6.842, 7.962, 9.857], [3.741, 12.039, 6.469], [11.754, 11.691, 8.836], [9.726, 3.495, 6.181], [3.399, 2.347, 10.584], [9.173, 1.217, 0.371], [10.259, 9.067, 3.36], [5.307, 11.035, 11.474], [2.267, 5.302, 5.817], [0.595, 10.175, 1.702], [12.212, 3.254, 6.188], [1.481, 7.101, 0.137], [0.004, 5.145, 3.637], [5.354, 6.574, 6.836]], "S": [[12.389, 3.052, 11.508], [2.623, 10.816, 2.372], [3.233, 8.356, 12.436], [5.895, 10.291, 0.617], [3.826, 0.955, 8.782], [12.696, 11.263, 12.759], [6.596, 12.849, 11.17], [5.813, 1.533, 4.746], [2.328, 5.426, 3.617], [11.559, 12.531, 6.808], [7.376, 2.22, 1.355], [11.1, 1.478, 1.479], [9.821, 11.717, 9.962], [9.911, 5.491, 10.045], [12.172, 9.515, 9.059], [5.723, 4.898, 5.38], [1.823, 0.187, 5.417], [0.287, 7.954, 1.835], [7.1, 7.21, 11.944], [10.051, 9.504, 5.613], [7.22, 11.613, 6.858], [3.158, 7.037, 6.878], [2.299, 4.076, 9.624], [0.074, 2.759, 4.078], [4.533, 7.801, 3.008], [5.468, 9.743, 9.656], [0.248, 6.758, 11.15], [2.109, 4.96, 0.418], [2.404, 10.691, 7.844], [2.924, 3.297, 6.457], [6.441, 8.411, 6.15], [5.313, 3.287, 11.335], [5.968, 6.092, 8.928], [9.102, 2.119, 11.194], [3.048, 11.584, 11.551], [8.895, 3.456, 4.071], [0.41, 0.218, 9.833], [7.503, 10.106, 3.26], [9.0, 0.128, 4.338], [9.873, 5.2, 0.517], [4.223, 0.938, 1.115], [8.368, 2.191, 7.465], [8.707, 8.451, 8.694], [9.09, 5.653, 6.632], [11.892, 11.09, 3.173], [10.263, 8.688, 12.127], [0.026, 5.493, 6.204], [9.073, 11.835, 0.599], [8.006, 6.716, 3.151]]}}, "structure_relaxed_by_dft": {"cubic_cell_side_angstrom": 12.861, "positions_angstrom": {"Ge": [[8.148, 11.221, 5.232], [2.381, 0.735, 12.501], [10.443, 3.809, 11.342], [2.404, 11.963, 9.341], [6.636, 0.47, 2.812], [7.352, 1.173, 5.894], [2.231, 2.478, 4.103], [1.079, 4.499, 11.041], [10.237, 9.409, 9.998], [9.44, 6.565, 11.703], [0.573, 1.316, 7.401], [5.923, 1.482, 12.459], [6.433, 8.401, 4.027], [10.901, 12.098, 2.077], [7.983, 5.605, 4.841], [4.133, 8.926, 1.334], [6.914, 7.863, 9.941], [3.484, 12.383, 6.28], [11.743, 11.646, 8.84], [9.733, 3.705, 6.11], [3.462, 2.156, 10.516], [9.319, 1.147, 0.311], [10.578, 9.809, 3.45], [5.309, 10.912, 11.503], [2.16, 5.395, 5.95], [0.702, 9.755, 2.124], [12.217, 3.223, 6.209], [1.527, 6.814, 12.764], [12.49, 5.715, 4.081], [5.315, 6.662, 6.887]], "S": [[12.397, 2.929, 10.794], [2.825, 10.452, 2.261], [3.437, 7.87, 12.373], [5.897, 10.088, 0.599], [3.834, 0.691, 8.703], [12.602, 11.196, 0.762], [6.625, 12.652, 11.12], [5.679, 1.746, 4.578], [1.904, 6.112, 3.897], [11.486, 0.032, 7.083], [7.447, 2.261, 1.119], [11.103, 1.549, 1.474], [9.94, 11.594, 10.151], [9.839, 5.357, 9.867], [12.044, 9.426, 8.683], [5.825, 5.155, 5.329], [1.539, 0.484, 5.306], [0.244, 7.631, 1.482], [7.255, 7.01, 11.964], [9.862, 10.0, 5.667], [7.074, 12.075, 6.975], [3.127, 6.896, 7.257], [2.579, 3.953, 9.513], [12.718, 3.211, 4.004], [4.841, 7.424, 2.812], [5.401, 9.526, 9.758], [0.559, 6.633, 10.749], [1.777, 4.62, 0.306], [2.32, 10.708, 7.591], [2.934, 3.379, 6.178], [6.062, 8.648, 6.207], [5.447, 3.09, 11.046], [6.106, 6.077, 8.886], [9.217, 1.958, 11.081], [3.071, 11.364, 11.484], [8.926, 3.778, 3.988], [0.446, 12.511, 10.229], [6.807, 10.529, 3.547], [8.763, 0.378, 4.273], [10.163, 5.045, 0.334], [4.265, 0.988, 0.961], [8.233, 2.541, 7.373], [8.713, 8.388, 8.751], [9.297, 5.871, 6.592], [12.766, 9.661, 4.172], [10.527, 8.481, 11.993], [12.819, 5.459, 6.64], [9.024, 11.877, 0.691], [8.26, 7.275, 3.421]]}}, "run_times": ["a learned potential's quench at 0.5 K/ps in LAMMPS, 4 melts to a run, 4 runs (400 atoms): 5,753 to 7,668 s each on 4 vCPUs (AMD EPYC, Intel Xeon).", "a learned potential's quench of 6 small cells in LAMMPS (79 atoms): 331 s on 4 vCPUs (AMD EPYC).", "r²SCAN-D3 relaxation, 6 runs (79 atoms): 71 to 224 s each on 16 vCPUs (AMD EPYC, Intel Xeon).", "r²SCAN-D3 single point, 6 runs (79 atoms): 7 to 16 s each on 16 vCPUs (AMD EPYC, Intel Xeon).", "HSE06 single point, 6 runs (79 atoms): 19 to 30 s each on 16 vCPUs (AMD EPYC)."]}